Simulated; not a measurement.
{"property": "nucleation of a metal on a surface: a small cluster, flat against heaped", "metal": "Nb", "atoms": 4, "substrate": "bare AlN(10-10)", "series": ["Nb clusters on bare AlN(10-10), by the number of atoms", "Clusters of 4 atoms on bare AlN(10-10), by the metal", "Clusters of 4 Nb atoms, by the substrate"], "slab": "The slab was cut from the bulk crystal, with 4 bilayers and a bare, relaxed back. The lowest 2 are held. Its cell has 96 atoms.", "method": "Plane-wave PAW DFT, with a dipole correction, a 2×2 k-mesh and 0.03 eV of Gaussian smearing, from which the energies are extrapolated to none. r²SCAN+rVV10 (cutoff 510 eV) chose the structures. PBEsol (510 eV) and rev-vdW-DF2 (510 eV) relaxed those again wherever they give a value, with no wider search. All are on r²SCAN+rVV10's lattice. HSE06+D3(BJ) (510 eV) gives single points on r²SCAN+rVV10's structures. In the DFT code each final energy had a search for lower electronic states with collinear spins, which doesn't try every magnetic order. There is no spin–orbit, zero-point or thermal term, and no vibrations were calculated. The free atom is in each method's lowest state, which needn't be the real atom's.", "search": "The learned potentials PET-MAD-S v1.6.0 and PET-OMat-S v1.0.0 (with D3) and a third one relaxed 450 random, grown and altered starts, and any that split or came within 4.3 Å of its periodic image was dropped. r²SCAN+rVV10 at 450 eV on a 1×1 k-mesh shifted off Γ began to relax 19 of their low structures, and went on with 6, of which 2 had the full settings. A potential also chose some of the relaxations' steps, but every structure here ends on DFT's own forces (at most 0.06 eV/Å, or 0.08 in the other relaxed methods). In PBEsol and rev-vdW-DF2 the lone adatom is a lower one, at another site or spin than the one that is printed, from a separate search for its diffusion in the same cell. The clusters had no such search, so that is left out of the agreement on the binding's sign.", "definitions": "A cluster is heaped if an atom sits on top of others, or stands over 1.2 Å above one and clearly further from the slab, so an upright one counts. Any other is called flat, and can be tilted, puckered or even three-dimensional. Either may be a saddle. One under which a bond of the slab has parted counts apart, as reacted. Reactions, alloying and defects weren't searched for. But for their difference, the energies are of the lower of flat and heaped, and a positive binding is a gain.", "known_errors": "This method missed our own marks against measurements. In r²SCAN+rVV10, dimers' binding on metals had a median error of 47% (0.09 eV; always guessing the measured median gives 34%), too strong in 6 of 14, with the right sign in 10 of 11 changes over 0.1 eV. Lone atoms' binding, nearly all on metals, had a median error of 26% (0.53 eV; always guessing the measured median gives 15%), too strong in 21 of 26, with the right sign in 48 of 62 changes over 0.1 eV. Whether the flat cluster of six is the lower gave the observed wetting in 50 of 59 pairs, and wrongly said 'wets' in 9 and 'does not wet' in 0, while guessing that metals alone are wetted gets 50. No nitride, silica or passivated face was among these. A search of twice the effort from another seed, on 25 random pairs of this sort, ended over 0.1 eV lower for 8 of 129 structures and as much higher for 1 (by at most 1.2 eV, or 11% of that one's binding against free atoms). It found 6 forms that the first hadn't, and missed 3. With a denser mesh (and a metal one layer thicker) or a wider sheet, the binding per atom of 12 clusters of four against free atoms moved by at most 0.09 eV (2%). Heaped less flat moved by at most 0.11 eV (10% of its mean size), but for one case whose new search missed the lowest heap, by 2.0 eV.", "doubts": ["Some of these results are doubtful; see the notes after them."], "note": "Its flat form's atoms differ in height by 1.0 Å, so that form isn't a level layer.", "energies_eV": {"heaped less flat, for the whole cluster (positive if flat is lower)": {"r²SCAN+rVV10": 1.16, "PBEsol": 1.05, "rev-vdW-DF2": 0.88, "HSE06+D3(BJ)": 1.3}, "binding per atom, against lone adatoms": {"r²SCAN+rVV10": 1.32, "PBEsol": 1.51, "rev-vdW-DF2": 1.44, "HSE06+D3(BJ)": 1.3}, "binding of the last atom, against a lone adatom": {"r²SCAN+rVV10": 1.79, "PBEsol": 1.9, "rev-vdW-DF2": 1.87}, "energy per atom over the bulk metal": {"r²SCAN+rVV10": 1.71, "PBEsol": 1.81, "rev-vdW-DF2": 1.73}, "binding per atom, against free atoms": {"r²SCAN+rVV10": 5.05, "PBEsol": 5.89, "rev-vdW-DF2": 5.61, "HSE06+D3(BJ)": 5.13}, "binding against two clusters, of 2 and 2 atoms": {"r²SCAN+rVV10": 2.86, "PBEsol": 3.19, "rev-vdW-DF2": 2.97, "HSE06+D3(BJ)": 2.66}}, "agreement_on_the_sign": {"heaped less flat, for the whole cluster (positive if flat is lower)": "all 4 methods agree", "binding per atom, against lone adatoms": "all 2 methods agree"}, "structures_in_r²SCAN+rVV10": {"surface_cell_ang": [[10.56, 0.0], [-4.69, 8.77]], "flat": {"shape": "three-dimensional", "raised_atoms": 0, "distances_between_neighbours_ang": [2.42, 2.45, 2.63, 2.67], "each_atom's_nearest_in_the_slab_ang": ["N 2.08", "N 2.06", "N 2.10, N 2.12", "Al 2.82, Al 2.91"], "heights_over_the_clean_slab's_highest_atom_but_H_ang": [1.99, 1.95, 1.6, 2.57], "largest_move_of_a_slab_atom_but_H_ang": 0.4, "bader_charge_e": 1.14, "atoms'_Hirshfeld_moments_muB": [-0.4, 0.7, 1.4, 0.1], "moment_of_the_cell_muB": 2.0, "highest_filled_and_lowest_empty_level_on_the_mesh_from_the_vacuum_eV": [-3.54, -2.95], "binding_within_the_cluster_lifted_off_and_frozen_eV": 8.37, "binding_of_that_frozen_cluster_to_the_slab_eV": 11.84, "distance_to_its_periodic_image_ang": 5.5, "atoms_from_its_middle_ang": ["Nb 1.84 -1.01 -0.04", "Nb -0.34 -2.04 -0.07", "Nb -1.31 2.50 -0.43", "Nb -0.19 0.55 0.54"], "nearest_slab_atoms_ang": ["N -0.39 -2.51 -2.08", "N 2.31 -1.07 -2.06", "N -0.09 3.27 -1.95", "N -2.64 1.89 -1.96", "Al -1.66 3.13 -3.00", "Al 0.84 1.54 -1.90", "Al -1.72 0.18 -1.90", "Al 3.16 -2.74 -2.01", "Al 0.55 -4.14 -2.00", "Al 0.67 -1.24 -2.94", "Al -2.09 -2.75 -2.82"]}, "heaped": {"shape": "three-dimensional", "raised_atoms": 1, "distances_between_neighbours_ang": [2.32, 2.44, 2.72, 2.72, 2.74, 2.74], "each_atom's_nearest_in_the_slab_ang": ["Al 2.83, Al 2.83, N 3.23", "N 2.07", "N 2.08", "Al 4.51"], "heights_over_the_clean_slab's_highest_atom_but_H_ang": [2.29, 2.05, 2.05, 4.2], "largest_move_of_a_slab_atom_but_H_ang": 0.27, "atoms'_Hirshfeld_moments_muB": [-0.1, 0.4, 0.4, 0.9], "moment_of_the_cell_muB": 2.0, "highest_filled_and_lowest_empty_level_on_the_mesh_from_the_vacuum_eV": [-3.85, -3.1], "binding_within_the_cluster_lifted_off_and_frozen_eV": 11.49, "binding_of_that_frozen_cluster_to_the_slab_eV": 7.56, "distance_to_its_periodic_image_ang": 7.6, "atoms_from_its_middle_ang": ["Nb 0.73 -1.37 -0.36", "Nb 0.65 1.36 -0.60", "Nb -1.50 0.21 -0.60", "Nb 0.11 -0.21 1.55"], "nearest_slab_atoms_ang": ["N 0.87 1.64 -2.64", "N -1.86 0.19 -2.64", "Al 1.74 -0.06 -2.65", "Al -0.92 -1.49 -2.65", "Al -0.78 1.45 -3.50", "N 0.68 -1.28 -3.59"]}}, "states_in_HSE06+D3(BJ)": {"flat": {"moment_of_the_cell_muB": 2.0, "highest_filled_and_lowest_empty_level_on_the_mesh_from_the_vacuum_eV": [-3.59, -2.65]}, "heaped": {"moment_of_the_cell_muB": 2.0, "highest_filled_and_lowest_empty_level_on_the_mesh_from_the_vacuum_eV": [-3.82, -2.89]}, "clean slab": {"band_edges_from_the_vacuum_on_a_2x2_mesh_through_Gamma_eV": [-6.3, -2.43]}, "D3's_part_of_heaped_less_flat_which_can_jump_with_coordination_eV": 0.38}, "lone_adatom": {"binding_against_the_free_atom_eV": {"r²SCAN+rVV10": 3.73, "PBEsol": 4.39, "rev-vdW-DF2": 4.18, "HSE06+D3(BJ)": 3.83}, "in_r²SCAN+rVV10": {"each_atom's_nearest_in_the_slab_ang": ["N 2.15, N 2.15"], "heights_over_the_clean_slab's_highest_atom_but_H_ang": [1.61], "largest_move_of_a_slab_atom_but_H_ang": 0.28, "bader_charge_e": 0.42, "atoms'_Hirshfeld_moments_muB": [2.3], "moment_of_the_cell_muB": 3.0, "highest_filled_and_lowest_empty_level_on_the_mesh_from_the_vacuum_eV": [-3.71, -2.79]}}, "free_atom's_unpaired_electrons": {"r²SCAN+rVV10": 5.0, "PBEsol": 5.0, "rev-vdW-DF2": 5.0, "HSE06+D3(BJ)": 5.0}, "bulk_metal_cohesive_energy_eV": {"r²SCAN+rVV10": 6.76, "PBEsol": 7.7, "rev-vdW-DF2": 7.34}, "clean_slab_in_r²SCAN+rVV10": {"band_edges_from_the_vacuum_on_a_2x2_mesh_through_Gamma_eV": [-5.83, -2.68]}, "other_runs": "Those of the lone adatom, the clean slab and the other references are in this pair's record of two atoms, and each smaller cluster's in its own.", "notes_on_the_results": {"doubts": ["The program questioned the state or energy of the free atom in PBEsol (fractionally_occupied_shell) and the free atom in rev-vdW-DF2 (fractionally_occupied_shell)."]}, "run_times": ["relaxations with a learned potential, and not DFT, 5 runs (100 atoms): 1 to 14 s each on one shared H100.", "search for a cluster's structures on the learned potential PET-MAD-S v1.6.0 (100 atoms): 362 s on 8 vCPUs (Intel Xeon).", "search for a cluster's structures on the learned potential PET-OMat-S v1.0.0 (100 atoms): 391 s on 8 vCPUs (AMD EPYC).", "r²SCAN+rVV10 points of a first look at a cluster, in the DFT code, 11 runs (100 atoms): 13 to 20 s each on one H100.", "r²SCAN+rVV10 points of a first look at a cluster (first steps chosen on PET-OMat-S v1.0.0, corrected to them), in the DFT code, 5 runs (100 atoms): 19 to 32 s each on one H100.", "r²SCAN+rVV10 points of a first look at a cluster (first steps chosen on PET-MAD-S v1.6.0, corrected to them), in the DFT code, 3 runs (100 atoms): 21 to 39 s each on one H100.", "r²SCAN+rVV10 points that relax a cluster (first steps chosen on PET-OMat-S v1.0.0, corrected to them), in the DFT code, 2 runs (100 atoms): 18 to 33 s each on one H100.", "r²SCAN+rVV10 points that relax a cluster, in the DFT code, 2 runs (100 atoms): 16 to 19 s each on one H100.", "r²SCAN+rVV10 points that relax a cluster (first steps chosen on PET-MAD-S v1.6.0, corrected to them), in the DFT code, 2 runs (100 atoms): 26 to 30 s each on one H100.", "r²SCAN+rVV10 points that relax a cluster, with the search for lower states, in the DFT code, 2 runs (100 atoms): 23 to 29 s each on one H100.", "PBEsol points that relax a cluster, with the search for lower states, in the DFT code, 2 runs (100 atoms): 31 to 41 s each on one H100.", "rev-vdW-DF2 points that relax a cluster, with the search for lower states, in the DFT code, 2 runs (100 atoms): 23 to 30 s each on one H100.", "HSE06+D3(BJ) single point of a cluster on its slab, with the search for lower states, in the DFT code, 2 runs (100 atoms): 37 to 50 s each on one H100.", "r²SCAN+rVV10 single points of a cluster lifted off its slab, with the search for lower states, in the DFT code, 2 runs (4 atoms): 23 to 30 s each on one H100."]}